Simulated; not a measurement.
{"formula": "Sr4GaTaO8", "space_group": "Cmmm", "property": "Bader charges", "method": {"name": "r²SCAN, with Bader's analysis of the density", "program": "our DFT code", "known_error": "In our tests on over 100 crystals, our DFT code's and VASP's mean charges of an element differed by 0.01 e in the median, and by about 0.3 e at most, in perchlorates, where our DFT code's match a calculation with all the electrons."}, "notes": ["Sites are numbered by element in the order of the structure's list, and are given only where an element's atoms differ by 0.05 e or more.", "A Bader charge is not an oxidation state: in a salt it's usually smaller, and in an alloy it also counts how the atoms share the space.", "Our own script averages the atoms' charges, and gives any maximum of the density on a bond between two like atoms of a non-metal or metalloid to those atoms.", "The values leave out spin–orbit coupling.", "The remaining notes are on the crystal's structure and ground state.", "In a wide-gap oxide of Ti, V, Nb, Ta, Mo or W, the gap in r²SCAN is typically 0 to 15% below the measured edge of absorption, by our tests."], "structure": {"cell": {"a": 5.564, "b": 12.619, "c": 5.555}, "sites": [["Sr", "4i", 0, 0.3515, 0], ["Sr", "4j", 0, 0.1446, 0.5], ["Ga", "2a", 0, 0, 0], ["Ta", "2c", 0.5, 0, 0.5], ["O", "4i", 0, 0.1589, 0], ["O", "4j", 0, 0.34, 0.5], ["O", "8o", 0.2508, 0, 0.2518]], "relaxed_in": "r²SCAN", "starting_structure": "a guess, made by putting other elements into another crystal's structure, and relaxing or resizing it with learned potentials"}, "values": {"mean_charges_e": {"Sr": 1.6, "Ga": 2.0, "Ta": 2.95, "O": -1.42}, "charges_of_unlike_sites_e": {"O1": -1.47, "O2": -1.43, "O3": -1.38}, "mean_basin_volumes_Å3": {"Sr": 16.6, "Ga": 6.8, "Ta": 8.6, "O": 14.2}}, "ground_state": {"method": "r²SCAN", "program": "our DFT code", "energy_above_hull_meV_per_atom": 0, "magnetic_order": "none"}, "run_times": {"this_property": ["Our DFT code, r²SCAN single point with Bader charges (14 atoms, 200 k-points): 21 s on 4 vCPUs (AMD EPYC)."]}}